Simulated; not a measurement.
{"material": "Fm-3m Cu(110) on F-43m CdSe(110)", "family": "metals on semiconductors and insulators", "design": {"substrate": "CdSe F-43m", "film": "Cu", "fit": 1}, "method": "One abrupt interface between two stoichiometric slabs in vacuum, at 0 K, with the film strained to the substrate. Indices are on the axes of each space group's standard setting. Each crystal was relaxed beforehand in r²SCAN+rVV10 in VASP. The learned potential PET-MAD ranked its faces and endings, and with D3 chose the arrangement, and but for magnetic metals and some other magnets set the film's thinning and inner displacements and each slab's far face, which DFT holds as they are. r²SCAN+rVV10 in our DFT code (PAW, 480 eV, dipole correction) relaxed up to 6 Å on each side of the interface, and the same atoms of each slab alone, for up to three pairs of endings. The values are those of the pair with the highest work of separation less the cost of its two cuts, which is the potential's less what the bare slabs gain in DFT. Band edges are those of the unstrained bulk crystals in HSE06, plus any spin–orbit shift from r²SCAN in VASP, lined up by the atoms' potentials in each slab's middle, and followed to the interface along any field there.", "check_against_measurements": {"summary": "The barriers were compared with published measurements on 249 pairs, whatever face was measured and with a pair's two barriers related by its measured gap, and were 0.45 eV off for electrons and 0.53 for holes (root mean square), with the largest misses on wide gaps. Their differences between two substrates under one metal beat predicting none, though for electrons only narrowly without the gaps of over 5 eV, but those between two metals on one substrate didn't: they were 0.44 eV off against 0.38, though 70% of those measured at 0.2 eV or more had the right sign. The works were compared with those of 62 pairs, mostly from liquid drops on ceramics or glass and then raised by 28% (the median by which the solid metals' calculated surface energies exceed their liquids' measured surface tensions), and were 0.76 J/m² too high on average, most of all on nitrides, SiC and diamond, and their differences were worse than predicting none (1.04 against 0.54 J/m²). The dipole is unchecked. Where two metals' barriers were calculated to differ by 0.65 eV or more, the measured difference was typically a third of that, so a ranking of metals is the calculation's, and may not hold in real contacts. The 25 electron barriers that were calculated at 0.6 eV or less, with 1.5 eV or more for holes, were 0.5 eV too low on average. About a fifth of the library was added after this comparison: most of its magnets, ordered alloys and semimetals, every crystal of over 24 atoms, and those with Pr, Nd or a noble gas. Eleven electron barriers with those metals, seven of them Cr's, were then 0.77 eV off, or 0.43 without Cr on BN, which was 2.2 eV too low. Three more were stopped unfinished.", "properties": {"electron barrier": {"bar": "missed, with an error in a change of substrate of 0.63 eV, against a bar of 0.40 and 1.31 for predicting no change", "least_change_taken_as_resolved": "0.65 eV"}, "hole barrier": {"bar": "missed, with an error in a change of substrate of 0.80 eV, against a bar of 0.40 and 1.71 for predicting no change", "least_change_taken_as_resolved": "0.8 eV"}}, "failed": {"a barrier's change between two metals on one substrate": "an error of 0.44 eV, against a bar of 0.40 and 0.38 for predicting no change", "work of separation": "an error in a change of 1.04 J/m², against a bar of 0.45 and 0.54 for predicting no change"}}, "known_limit": "Against measurements of liquid metals on crystals with a gap, this method's works of separation did worse than predicting no change. They are those of ideal, clean faces, and can be many times the measured ones, above all on diamond, SiC and nitrides. Our DFT code often warns that a k-mesh, which is shifted off Γ, lacks the crystal's symmetry. For 107 bulk crystals with that warning, the HSE06 gaps were within 0.1 eV of VASP's. Its effect on the slabs is untested.", "warnings": ["Nothing tests how far the two crystals would react in time, or whether this interface could be grown. Other faces, endings or oxygen contents can give very different values."], "caution": "Some of these results are doubtful; see the notes after them.", "substrate": {"formula": "CdSe", "space_group": "F-43m", "lattice_lengths_A": [6.111, 6.111, 6.111], "face": "(110)", "cells_in_the_ending": 1, "outer_planes_before_relaxing": "CdSe, CdSe at 2.2 Å", "on_the_relaxed_bare_face": "each element's outermost atom lies at a depth of 0.0 Å for Se and 0.7 Å for Cd", "hse06_gap_eV": 1.39, "r2scan_rvv10_gap_without_spin_orbit_coupling_eV": 1.01, "spin_orbit_coupling_included": true, "bare_ionisation_energy_eV": 6.18, "bare_electron_affinity_eV": 4.79}, "film": {"formula": "Cu", "space_group": "Fm-3m", "lattice_lengths_A": [3.569, 3.569, 3.569], "face": "(110)", "cells_in_the_ending": 1, "outer_planes_before_relaxing": "Cu, Cu at 1.3 Å, Cu at 2.5 Å", "note": "The lattice lengths are the unstrained crystal's, and the bare levels the strained film's.", "bare_work_function_eV": 4.57}, "fit": "3 cells of Cu(110) on 1 of CdSe(110), with [1-1-2] along [1-10], in 26.4 Å² and 52 atoms; the film is strained by −1.2% and −1.2% in the plane and +1.1% along its normal", "values": {"electron_barrier_eV": -0.18, "hole_barrier_eV": 1.57, "work_of_separation_J_per_m2": 1.45, "shortest_distance_across_A": 2.46, "interface_dipole_eV": -0.04}, "standard_errors": {"electron_barrier_eV": 0.2, "hole_barrier_eV": 0.2, "interface_dipole_eV": 0.2}, "definitions": {"electron_barrier_eV": "The substrate's conduction edge less the Fermi level.", "hole_barrier_eV": "The Fermi level less the substrate's valence edge.", "work_of_separation_J_per_m2": "The energy to part the interface into two relaxed slabs, with the film still strained.", "shortest_distance_across_A": "The shortest distance between an atom of the substrate and one of the film.", "interface_dipole_eV": "How far joining raises the film's levels against the substrate's, from where a common vacuum level puts them.", "standard_errors": "Rough allowances for tied endings, a field in a slab, charge in r²SCAN's bands or a semimetal's gap on the k-mesh. They aren't statistical, and leave out the method's own error."}, "search": ["the learned potential PET-MAD, with D3's dispersion, relaxed 32 placings, and has a work of separation of 1.64 J/m² for this one", "CdSe ends, before relaxing and in one cell of its face, in CdSe, CdSe at 2.2 Å"], "other_endings": [], "bonding": "shortest distance across 2.46 Å (Cu–Se, the film's atom first); contacts within 1.17 times their covalent radii and 0.7 Å of both atoms' shortest: Cu–Se 18.9 per nm² at 2.46–2.87 Å, Cu–Cd 18.9 per nm² at 2.62–2.77 Å", "structure": {"cell_A": [[4.321, 0.0, 0.0], [0.0, 6.111, 0.0], [0.0, 0.0, 48.0]], "symbols": "Cd Se Cd Se Cd Se Cd Se Cd Se Cd Se Cd Se Cd Se Cd Se Cd Se Cd Se Cu Cu Cu Cu Cu Cu Cu Cu Cu Cu Cu Cu Cu Cu Cu Cu Cu Cu Cu Cu Cu Cu Cu Cu Cu Cu Cu Cu Cu Cu", "substrate_atoms": 22, "positions_from_the_learned_potential_A": [[0.0, 0.48, 7.37], [2.17, 1.69, 6.64], [2.17, 3.07, 8.86], [0.0, 4.6, 9.03], [0.01, 0.04, 11.19], [2.16, 1.57, 11.1], [2.16, 3.06, 13.29], [0.0, 4.58, 13.29], [0.0, 0.0, 15.45], [2.16, 1.53, 15.45], [2.16, 3.06, 17.62], [0.0, 4.58, 17.62], [0.0, 0.0, 19.78], [2.16, 1.53, 19.78], [2.16, 3.06, 21.94], [0.0, 4.58, 21.94], [0.01, 0.04, 24.04], [2.17, 1.54, 24.12], [2.16, 3.08, 26.24], [4.31, 4.59, 26.19], [0.32, 5.53, 28.58], [1.94, 1.83, 28.62], [0.43, 5.72, 41.36], [2.59, 5.72, 40.2], [0.43, 5.72, 38.9], [2.59, 5.72, 37.65], [0.43, 5.72, 36.4], [2.59, 5.72, 35.15], [0.42, 5.72, 33.88], [2.58, 5.72, 32.65], [0.41, 5.69, 31.33], [2.55, 5.73, 30.16], [1.87, 1.65, 41.36], [4.03, 1.65, 40.2], [1.87, 1.65, 38.9], [4.03, 1.65, 37.65], [1.87, 1.65, 36.4], [4.03, 1.65, 35.14], [1.87, 1.65, 33.9], [4.04, 1.64, 32.6], [1.86, 1.65, 31.41], [4.0, 1.67, 30.04], [3.31, 3.68, 41.36], [1.15, 3.68, 40.2], [3.31, 3.69, 38.9], [1.15, 3.68, 37.65], [3.31, 3.68, 36.4], [1.15, 3.69, 35.14], [3.31, 3.68, 33.89], [1.16, 3.68, 32.64], [3.34, 3.7, 31.37], [1.22, 3.63, 30.13]], "relaxed_positions_A": [[0.0, 0.48, 7.37], [2.17, 1.69, 6.64], [2.17, 3.07, 8.86], [0.0, 4.6, 9.03], [0.01, 0.04, 11.19], [2.16, 1.57, 11.1], [2.16, 3.06, 13.29], [0.0, 4.58, 13.29], [0.0, 0.0, 15.45], [2.16, 1.53, 15.45], [2.16, 3.06, 17.62], [0.0, 4.58, 17.62], [0.0, 0.0, 19.78], [2.16, 1.53, 19.78], [2.16, 3.06, 21.94], [0.0, 4.58, 21.94], [0.01, 0.06, 24.04], [2.17, 1.55, 24.1], [2.16, 3.09, 26.24], [4.31, 4.62, 26.17], [0.35, 5.51, 28.59], [1.93, 1.84, 28.6], [0.43, 5.71, 41.43], [2.59, 5.71, 40.27], [0.43, 5.71, 38.98], [2.59, 5.71, 37.72], [0.43, 5.71, 36.47], [2.59, 5.7, 35.2], [0.42, 5.71, 33.93], [2.58, 5.7, 32.69], [0.42, 5.68, 31.35], [2.56, 5.69, 30.19], [1.87, 1.63, 41.43], [4.03, 1.63, 40.27], [1.87, 1.64, 38.98], [4.03, 1.63, 37.72], [1.87, 1.63, 36.47], [4.03, 1.63, 35.2], [1.87, 1.63, 33.95], [4.03, 1.62, 32.63], [1.85, 1.62, 31.45], [3.97, 1.65, 30.06], [3.31, 3.67, 41.43], [1.15, 3.67, 40.27], [3.31, 3.67, 38.98], [1.15, 3.67, 37.72], [3.31, 3.67, 36.47], [1.15, 3.67, 35.2], [3.32, 3.66, 33.94], [1.16, 3.67, 32.69], [3.34, 3.67, 31.41], [1.22, 3.61, 30.16]], "largest_force_eV_per_A": 0.016}, "notes_on_the_results": {"warnings": ["The Fermi level has reached r²SCAN's own conduction band, whose carriers hold it back, so the barriers are less sure. The edges are read just behind the relaxed atoms.", "A negative barrier's size isn't reliable, since the edges were corrected after the charge had settled, and the k-mesh misses the band's extremum. It means that there is little or no barrier, and that the other is about the gap."]}, "run_times": ["structure search with the learned potential PET-MAD and D3 (52 atoms): 112 s on 16 vCPUs (AMD EPYC).", "r²SCAN+rVV10 potentials and edges of a bulk crystal in our DFT code (2 atoms): 6 s on 16 vCPUs (Intel Xeon).", "HSE06 band edges of a bulk crystal in our DFT code (2 atoms): 11 s on 16 vCPUs (Intel Xeon).", "r²SCAN+rVV10 relaxation of a slab in our DFT code, 3 runs (22 to 52 atoms): 19 to 126 s each on 16 vCPUs (AMD EPYC).", "r²SCAN+rVV10 single point of a slab in our DFT code, 3 runs (22 to 52 atoms): 30 to 218 s each on 16 vCPUs (AMD EPYC)."]}